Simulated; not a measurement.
{"property": "how strain changes a point defect's energies", "host": "rhombohedral LaAlO3", "formula": "LaAlO3", "defect": "Ca on a site of La paired with F on a site of O", "symbol": "Ca_La–F_O", "method": "Plane-wave PAW DFT, in a supercell of 160 sites with one k-point away from Γ, Gaussian smearing of 0.01 eV and no symmetry, at 0 K and without vibrations, dispersion or spin–orbit coupling. Each charge starts from its own lowest site, structure and spin, which a search of many sites, rebonded shapes and random moves had found in r²SCAN and HSE06, without strain and with an older build. HSE06 relaxed the atoms to 0.005 eV/Å without strain, and to 0.01 at each strain of the series. DD-r²SCAN, r²SCAN and HSEsol each moved the atoms again, without strain. Each method has its own lattice and elastic constants, and its cutoff's middle is 510 eV in HSE06, 570 eV in DD-r²SCAN, 570 eV in r²SCAN and 570 eV in HSEsol. DD-r²SCAN is a dielectric-dependent global hybrid on r²SCAN, whose 22.6% of exact exchange is the inverse of r²SCAN's optical permittivity. Each relaxed cell was searched for lower electronic states, with an open shell's net spin held. A strained one starts from the unstrained structure and magnetic order, so another form may come lower under strain. Dipoles come from the stress less the perfect supercell's, averaged over the defect's own symmetry. Charged formation energies have Kumagai and Oba's correction, with r²SCAN's static permittivity and its slope in the strain. Their dipoles take the band edge's own slope, in place of the program's estimated offset.", "known_error": "Against measurements, and as a share of their mean size, HSE06 missed the volumes of 12 dopants in Si, Ge, GaAs and diamond by 20% on average, the pressure shifts of 16 levels in Si, Ge, GaAs and InP by 19%, and the traceless dipoles of 6 defects in Si and diamond by 26%, with every clear sign right. Most of those levels' shifts are largely the band's own. No other host was checked, and so no oxide or nitride.", "definitions": "Strain and stress are positive in tension. The conventional cell's a lies along x and its b in the plane of x and y, and tensors are listed as xx, yy, zz, yz, xz and xy. The elastic dipole is minus the formation energy's slope in the strain, with the atoms' chemical potentials fixed. The relaxation volume is that energy's slope in the pressure, where 1 Å³ is 6.24 meV/GPa. It's the crystal's change of volume at a fixed number of sites. An atom's listed neighbours are only its nearest, and may leave out bonds that are over about a tenth longer. A charged defect's values depend on where its electrons go, and have the Fermi level tied to the valence band's top unless they name the conduction band. Where a strain splits either edge, dipoles and slopes take its mean, while the series takes the highest valence state and the lowest conduction one. Under biaxial strain the crystal is a film on the named plane with a free face, and under uniaxial stress a bar along the named direction with free sides, both by linear elasticity. Planes or directions that are alike in HSE06 are listed apart where another method tells them apart. They may be alike only by chance. Otherwise that method's state has less symmetry, or a slight distortion was averaged away in HSE06, and then which of them is singled out is arbitrary. Slopes are for the printed orientation under each equivalent plane or direction. The series takes at each sign the one that lowers the energy most, as if the defect could turn. Each charge is oriented and turned by itself, so the difference of two charges' printed slopes needn't be a level's. The values hold only for the printed form and its copies under the host's symmetry. Any form on an unlike site or along an unlike bond wasn't strained, though it can lie close in energy and have slopes of the other sign.", "notes": ["This host's stress is far from linear in a strain of 1%, so its elastic constants, and the volumes and slopes that rest on them, are rough.", "All the methods share a supercell and k-point that needn't have the host's symmetry. Where an unpaired electron has nearly equal orbitals to choose from, that can pick one or turn the dipole.", "r²SCAN has no value for the charge +1, since a carrier spread over the supercell.", "In HSE06 even the far atoms around the charge +1 moved by a mean 0.14 Å, so its dipole probably depends on the supercell.", "The series has no value for the charge +1 at a biaxial strain of -2%, a biaxial strain of +2% and a uniaxial strain of +1%, since the whole supercell distorted, so the strained host may not be stable around it.", "In HSE06 even the far atoms around the charge 0 moved by a mean 0.15 Å, so its dipole probably depends on the supercell.", "At a uniaxial strain of +1% in HSE06, the charge 0 may have changed its form, as its energy is 19 meV higher than the stresses account for.", "The series has no value for the charge 0 at a biaxial strain of -2% and a uniaxial strain of -1%, since the whole supercell distorted, so the strained host may not be stable around it."], "host_crystal": {"space_group": "R-3c", "a_b_c_Å": {"HSE06": [5.359, 5.359, 13.07], "DD-r²SCAN": [5.341, 5.341, 13.046], "r²SCAN": [5.369, 5.369, 13.111], "HSEsol": [5.32, 5.32, 12.979]}, "volume_per_atom_Å3": {"HSE06": 10.83, "DD-r²SCAN": 10.74, "r²SCAN": 10.91, "HSEsol": 10.6}, "bulk_modulus_GPa": {"HSE06": 200, "DD-r²SCAN": 211, "r²SCAN": 200, "HSEsol": 211}, "elastic_constants_in_HSE06_GPa": {"C11": 333, "C12": 166, "C13": 95, "C14": 47, "C24": -47, "C33": 425, "C44": 115, "C56": 47, "C66": 83}, "band_gap_eV": {"HSE06": 5.46, "DD-r²SCAN": 6.22, "r²SCAN": 4.39, "HSEsol": 5.35}, "gap_under_pressure_meV_per_GPa": {"HSE06": -9.1, "DD-r²SCAN": -8.3, "r²SCAN": -5.9, "HSEsol": -11.1}, "dipole_to_add_per_unit_charge_for_the_conduction_band_in_HSE06_eV": [-3.9, -3.9, 2.6, 0.0, 0.0, 0.0]}, "states": [{"charge": 1, "net_spin_μB": 1, "structure_in_HSE06": {"point_group_within_0.04_Å": "1", "in_words": "One Ca has 4 O at 2.44 to 2.55 Å, 1 F at 2.45 Å, 5 O at 2.71 to 2.84 Å and 3 Al at 3.12 to 3.18 Å, and lies 0.16 Å from a site of La, which in the perfect crystal has 12 neighbours at a mean 2.68 Å. One F has 2 Al at 2.01 to 2.03 Å, 1 Ca at 2.45 Å and 2 La at 2.75 Å, and lies 0.36 Å from a site of O, which in the perfect crystal has 6 neighbours at a mean 2.42 Å. The host's other largest moves are O by 0.38 Å, O by 0.37 Å, O by 0.37 Å and O by 0.34 Å. The largest moments, in μB, are 0.38 on O and 0.37 on O.", "nearest_atoms_Å": ["Ca 0.01 0.65 -1.04", "F 0.01 -0.65 1.04", "Al 0.01 0.80 2.43", "Al 0.01 -2.46 0.13", "O -1.33 0.07 -2.99", "O 1.35 0.06 -2.99", "O 1.24 2.88 -0.95", "O -1.22 2.87 -0.95", "O -1.32 -1.74 -0.97", "O 1.34 -1.75 -0.97", "O 1.33 -2.96 1.38", "O 1.33 -0.21 3.32", "O -2.69 0.59 -0.71", "O 2.70 0.59 -0.71", "La -2.72 -0.83 1.28", "La 2.74 -0.83 1.28", "O 0.01 2.40 -3.28", "Al 0.01 0.71 -4.15", "Al 2.67 -0.83 -1.97", "Al -2.65 -0.83 -1.97"]}, "Bader_charges_and_volumes_in_HSE06": "Ca +1.65 e and 11.5 Å³; F -0.92 e and 10.7 Å³; the perfect host's Al +2.59 e and 3.1 Å³; the perfect host's La +2.19 e and 16.3 Å³; the perfect host's O -1.59 e and 11.6 Å³", "elastic_dipole_eV": {"HSE06": [-14.7, -2.6, 15.1, -4.8, 0.1, -0.2], "DD-r²SCAN": [-10.8, -2.1, 9.3, -2.8, -0.3, 0.9], "HSEsol": [-14.3, -2.9, 14.0, -4.8, 0.0, -0.1]}, "relaxation_volume_Å3": {"HSE06": -0.9, "DD-r²SCAN": -1.1, "HSEsol": -1.2}, "relaxation_volume_with_the_Fermi_level_at_the_conduction_band_Å3": {"HSE06": -2.3, "DD-r²SCAN": -2.5, "HSEsol": -2.9}, "slopes_of_the_formation_energy": {"meV_per_%_of_biaxial_strain": {"(0 0 1)": {"HSE06": 241, "DD-r²SCAN": 170, "HSEsol": 237}}, "meV_per_%_of_strain_under_uniaxial_stress": {"[1 0 0]": {"HSE06": 118, "DD-r²SCAN": 89, "HSEsol": 101}, "[1 1 0]": {"HSE06": 24, "DD-r²SCAN": 2, "HSEsol": 17}, "[0 1 0]": {"HSE06": 18, "DD-r²SCAN": 29, "HSEsol": 13}}}}, {"charge": 0, "net_spin_μB": 0, "structure_in_HSE06": {"point_group_within_0.1_Å": "1", "in_words": "One Ca has 4 O at 2.49 to 2.50 Å, 1 F at 2.50 Å, 7 O at 2.73 to 2.90 Å and 6 Al at 3.12 to 3.26 Å, and lies 0.15 Å from a site of La, which in the perfect crystal has 12 neighbours at a mean 2.68 Å. One F has 2 Al at 2.01 to 2.02 Å, 1 Ca at 2.50 Å and 2 La at 2.75 Å, and lies 0.37 Å from a site of O, which in the perfect crystal has 6 neighbours at a mean 2.42 Å. The host's other largest moves are O by 0.38 Å, O by 0.38 Å, O by 0.33 Å and O by 0.33 Å.", "nearest_atoms_Å": ["Ca 0.01 0.73 -1.02", "F 0.01 -0.73 1.02", "Al 0.01 0.72 2.42", "Al 0.01 -2.54 0.13", "O 1.36 2.83 -0.99", "O 1.35 -0.02 -2.98", "O -1.33 -0.01 -2.99", "O -1.32 2.83 -0.98", "O -1.32 -1.84 -0.97", "O 1.35 -1.84 -0.96", "O 1.34 1.53 1.40", "O -1.33 1.52 1.40", "O 1.33 -0.30 3.30", "O 1.33 -3.04 1.39", "O -2.69 0.51 -0.72", "La -2.72 -0.91 1.27", "O 0.01 2.31 -3.25", "O 2.72 0.51 -0.72", "La 2.74 -0.91 1.27", "Al 0.01 0.63 -4.14"]}, "Bader_charges_and_volumes_in_HSE06": "Ca +1.65 e and 11.6 Å³; F -0.92 e and 10.8 Å³", "elastic_dipole_eV": {"HSE06": [-10.7, -6.3, 12.4, -5.8, -0.3, -0.4], "DD-r²SCAN": [-8.4, -5.9, 7.6, -4.7, 0.2, 0.4], "r²SCAN": [-8.6, -5.8, 8.1, -4.8, 0.0, 0.1], "HSEsol": [-10.3, -6.6, 11.7, -6.2, -0.1, 0.3]}, "relaxation_volume_Å3": {"HSE06": -1.5, "DD-r²SCAN": -1.9, "r²SCAN": -1.9, "HSEsol": -1.6}, "slopes_of_the_formation_energy": {"meV_per_%_of_biaxial_strain": {"(0 0 1)": {"HSE06": 225, "DD-r²SCAN": 176, "r²SCAN": 180, "HSEsol": 223}}, "meV_per_%_of_strain_under_uniaxial_stress": {"[1 0 0]": {"HSE06": 47, "DD-r²SCAN": 31, "r²SCAN": 30, "HSEsol": 25}, "[1 1 0]": {"HSE06": 54, "DD-r²SCAN": 42, "r²SCAN": 45, "HSEsol": 45}, "[0 1 0]": {"HSE06": 48, "DD-r²SCAN": 51, "r²SCAN": 46, "HSEsol": 53}}}}], "levels": [{"transition": "(+1/0)", "above_the_valence_band_eV": {"HSE06": 0.14, "DD-r²SCAN": 0.54, "HSEsol": 0.1}, "growth_of_its_distance_from_the_valence_band_meV_per_GPa": {"HSE06": -4, "DD-r²SCAN": -5, "HSEsol": -3}, "growth_of_its_distance_from_the_conduction_band_meV_per_GPa": {"HSE06": -5, "DD-r²SCAN": -4, "HSEsol": -8}}], "agreement_of_the_methods": "Each of the defect's volumes and slopes has 3 to 4 methods. Of the 13 that aren't close to zero, they agree on every sign, and their range is a median 26% of the largest size. They agree on the order of the charges' volumes.", "series_in_HSE06": {"hydrostatic_pressure": {"volume_change_%": [-1.5, 0.0, 1.5], "pressure_GPa": [3.1, 0.0, -2.89], "band_gap_eV": [5.426, 5.456, 5.486], "charge_+1": {"change_in_formation_energy_meV": [-20, 0, 12], "the_same_at_the_conduction_band_meV": [-50, 0, 42], "mean_distance_from_Ca_to_its_7_nearest_O_Å": [2.579, 2.589, 2.599], "mean_distance_from_F_to_its_2_nearest_Al_Å": [2.0, 2.019, 2.039]}, "charge_0": {"change_in_formation_energy_meV": [-30, 0, 25], "mean_distance_from_Ca_to_its_7_nearest_O_Å": [2.587, 2.596, 2.605], "mean_distance_from_F_to_its_2_nearest_Al_Å": [1.998, 2.017, 2.037]}, "(+1/0)_above_the_valence_band_eV": [0.127, 0.137, 0.149]}, "biaxial_strain_on_(0 0 1)": {"strain_%": [-2.0, -1.0, 0.0, 1.0, 2.0], "stress_GPa": [-9.81, -4.72, 0.0, 4.4, 8.5], "volume_change_per_unit_strain": 1.55, "band_gap_eV": [5.244, 5.36, 5.456, 5.516, 5.526], "rise_of_the_valence_top_beyond_its_mean_slope_meV": [13, 3, 0, 23, 87], "charge_+1": {"change_in_formation_energy_meV": [null, -242, 0, 261, null], "the_same_at_the_conduction_band_meV": [null, -338, 0, 321, null], "mean_distance_from_Ca_to_its_7_nearest_O_Å": [null, 2.566, 2.589, 2.612, null], "mean_distance_from_F_to_its_2_nearest_Al_Å": [null, 2.002, 2.019, 2.038, null]}, "charge_0": {"change_in_formation_energy_meV": [null, -221, 0, 223, 423], "mean_distance_from_Ca_to_its_7_nearest_O_Å": [null, 2.584, 2.596, 2.608, 2.62], "mean_distance_from_F_to_its_2_nearest_Al_Å": [null, 2.0, 2.017, 2.036, 2.058]}, "(+1/0)_above_the_valence_band_eV": [null, 0.158, 0.137, 0.099, null]}, "uniaxial_stress_along_[1 0 0]_unless_another_is_named": {"strain_%": [-1.0, 0.0, 1.0], "stress_GPa": [-2.82, 0.0, 3.0], "volume_change_per_unit_strain": 0.34, "band_gap_eV": [4.99, 5.456, 5.163], "rise_of_the_valence_top_beyond_its_mean_slope_meV": [78, 0, 32], "charge_+1": {"change_in_formation_energy_meV": [29, 0, null], "the_same_at_the_conduction_band_meV": [-437, 0, null], "mean_distance_from_Ca_to_its_7_nearest_O_Å": [2.581, 2.589, null], "mean_distance_from_F_to_its_2_nearest_Al_Å": [2.04, 2.019, null]}, "charge_0": {"change_in_formation_energy_meV": [null, 0, 113], "mean_distance_from_Ca_to_its_7_nearest_O_Å": [null, 2.596, 2.606], "mean_distance_from_F_to_its_2_nearest_Al_Å": [null, 2.017, 1.996]}, "(+1/0)_above_the_valence_band_eV": [null, 0.137, null]}}, "run_times": ["HSE06 relaxation and search for lower states of the perfect supercell, in the DFT code (160 atoms): 37 s on one H200.", "HSE06 relaxation and search for lower states, in the DFT code, 2 runs (160 atoms): 36 to 42 s each on one H100.", "HSE06 relaxations and searches for lower states under strain of the perfect supercell, in the DFT code, 5 runs (160 atoms): 50 to 96 s each on one H200.", "HSE06 relaxations and searches for lower states under strain, in the DFT code, 2 runs (160 atoms): 213 to 279 s each on one H100.", "DD-r²SCAN relaxation and search for lower states of the perfect supercell, in the DFT code (160 atoms): 49 s on one H200.", "DD-r²SCAN relaxation and search for lower states, in the DFT code, 2 runs (160 atoms): 45 to 107 s each on one H100.", "r²SCAN relaxation and search for lower states of the perfect supercell, in the DFT code (160 atoms): 339 s on 8 vCPUs (AMD EPYC).", "r²SCAN relaxation and search for lower states, in the DFT code, 2 runs (160 atoms): 293 to 790 s each on 8 vCPUs (AMD EPYC 9755).", "HSEsol relaxation and search for lower states of the perfect supercell, in the DFT code (160 atoms): 37 s on one H200.", "HSEsol relaxation and search for lower states, in the DFT code, 2 runs (160 atoms): 43 to 55 s each on one H100."]}